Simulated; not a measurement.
{"series": "Selective deposition: WOCl₄ [tetrachlorooxotungsten] on a layer of BuSH [butanethiol] on each surface", "what_changes": "the surface", "about": "These values are gathered from the members' own records, and the series may have further members that aren't given here. A pair of members is compared in the methods that have both. The methods disagree on it if two put it in opposite orders, each by more than any stated margin, and it's otherwise too close to tell if one is within that margin. Signs are counted likewise. A percentage is null where the mean size is within the margin. Agreement between methods doesn't show that they're right.", "quantities": [{"quantity": "the whole precursor's adsorption energy on the full layer, in eV", "methods_and_checks": ["Plane-wave PAW DFT on slabs in the DFT code. Learned potentials proposed the structures, r²SCAN+rVV10 converged them, and any other method is a single point on those. Energies have no zero-point terms. Each member has the fastest of its searched reactions, by transition-state theory at 250 °C and 10 Pa, so the sort can change along the series. A product can fall back until its by-product leaves, or until a further step uses it up, which is assumed to take a second. An H atom that splits off an arriving molecule on a metal is assumed not to return. The layer is one packing in a small periodic cell, on an ideal slab, and a missing molecule repeats in every cell. A real layer has a range of gaps, and boundaries and dirt, and can spread aside to make room. A co-reactant can also change it, as by hydrolysing a silane's remaining ligands. So these numbers don't say whether a real film grows. No barrier in a layer has been checked against a measurement. Forty cases on layers were searched again, from another seed and with twice the effort. In r²SCAN+rVV10, 76 bound states moved by 0.06 eV on average (5% of the binding), and three were lower by 0.2 to 0.9 eV. 126 reactions' tops moved by 0.15 eV (13% of their mean distance from the gas's level): 12 were lower by 0.2 to 1.3 eV, and 14 higher by 0.2 to 1.0. So the fastest rate at 250 °C moved over a hundredfold on 17 of 75 faces. Both searches share their potentials and their rules for sites, and can miss the same path. These are calculated steps on ideal slabs, and no forecast of whether or where a film grows, even where the methods agree. A rule that we built on such steps called 22 of 50 published cases of selective deposition rightly (44%), where always saying “no selectivity” gets 25."], "members": [{"member": "bare W(110)", "note": "It's held by a transfer of charge, with no bond, and so this depends on its coverage.", "r²SCAN+rVV10": -1.33, "rev-vdW-DF2": -1.17, "optB88-vdW": -1.45}]}, {"quantity": "the energy of the fastest reaction's top on the full layer, from the reactants, in eV", "methods_and_checks": ["Plane-wave PAW DFT on slabs in the DFT code. Learned potentials proposed the structures, r²SCAN+rVV10 converged them, and any other method is a single point on those. Energies have no zero-point terms. Each member has the fastest of its searched reactions, by transition-state theory at 250 °C and 10 Pa, so the sort can change along the series. A product can fall back until its by-product leaves, or until a further step uses it up, which is assumed to take a second. An H atom that splits off an arriving molecule on a metal is assumed not to return. The layer is one packing in a small periodic cell, on an ideal slab, and a missing molecule repeats in every cell. A real layer has a range of gaps, and boundaries and dirt, and can spread aside to make room. A co-reactant can also change it, as by hydrolysing a silane's remaining ligands. So these numbers don't say whether a real film grows. No barrier in a layer has been checked against a measurement. Forty cases on layers were searched again, from another seed and with twice the effort. In r²SCAN+rVV10, 76 bound states moved by 0.06 eV on average (5% of the binding), and three were lower by 0.2 to 0.9 eV. 126 reactions' tops moved by 0.15 eV (13% of their mean distance from the gas's level): 12 were lower by 0.2 to 1.3 eV, and 14 higher by 0.2 to 1.0. So the fastest rate at 250 °C moved over a hundredfold on 17 of 75 faces. Both searches share their potentials and their rules for sites, and can miss the same path. These are calculated steps on ideal slabs, and no forecast of whether or where a film grows, even where the methods agree. A rule that we built on such steps called 22 of 50 published cases of selective deposition rightly (44%), where always saying “no selectivity” gets 25."], "members": [{"member": "bare W(110)", "note": "WOCl₄ → WOCl₃* + Cl*. Its top is a constrained structure, and no saddle. Somewhere on its path inhibitors have moved across the face, with no barrier calculated for that.", "r²SCAN+rVV10": 1.92, "rev-vdW-DF2": 2.67, "optB88-vdW": 2.59}]}, {"quantity": "the whole precursor's adsorption energy on the layer with one molecule missing, in eV", "methods_and_checks": ["Plane-wave PAW DFT on slabs in the DFT code. Learned potentials proposed the structures, r²SCAN+rVV10 converged them, and any other method is a single point on those. Energies have no zero-point terms. Each member has the fastest of its searched reactions, by transition-state theory at 250 °C and 10 Pa, so the sort can change along the series. A product can fall back until its by-product leaves, or until a further step uses it up, which is assumed to take a second. An H atom that splits off an arriving molecule on a metal is assumed not to return. The layer is one packing in a small periodic cell, on an ideal slab, and a missing molecule repeats in every cell. A real layer has a range of gaps, and boundaries and dirt, and can spread aside to make room. A co-reactant can also change it, as by hydrolysing a silane's remaining ligands. So these numbers don't say whether a real film grows. No barrier in a layer has been checked against a measurement. Forty cases on layers were searched again, from another seed and with twice the effort. In r²SCAN+rVV10, 76 bound states moved by 0.06 eV on average (5% of the binding), and three were lower by 0.2 to 0.9 eV. 126 reactions' tops moved by 0.15 eV (13% of their mean distance from the gas's level): 12 were lower by 0.2 to 1.3 eV, and 14 higher by 0.2 to 1.0. So the fastest rate at 250 °C moved over a hundredfold on 17 of 75 faces. Both searches share their potentials and their rules for sites, and can miss the same path. These are calculated steps on ideal slabs, and no forecast of whether or where a film grows, even where the methods agree. A rule that we built on such steps called 22 of 50 published cases of selective deposition rightly (44%), where always saying “no selectivity” gets 25."], "members": [{"member": "bare W(110)", "note": "It binds more strongly beyond a barrier to its entry. It's held by a transfer of charge, with no bond, and so this depends on its coverage.", "r²SCAN+rVV10": -1.77, "rev-vdW-DF2": -1.46, "optB88-vdW": -1.75}]}, {"quantity": "the energy of the fastest reaction's top on the layer with one molecule missing, from the reactants, in eV", "methods_and_checks": ["Plane-wave PAW DFT on slabs in the DFT code. Learned potentials proposed the structures, r²SCAN+rVV10 converged them, and any other method is a single point on those. Energies have no zero-point terms. Each member has the fastest of its searched reactions, by transition-state theory at 250 °C and 10 Pa, so the sort can change along the series. A product can fall back until its by-product leaves, or until a further step uses it up, which is assumed to take a second. An H atom that splits off an arriving molecule on a metal is assumed not to return. The layer is one packing in a small periodic cell, on an ideal slab, and a missing molecule repeats in every cell. A real layer has a range of gaps, and boundaries and dirt, and can spread aside to make room. A co-reactant can also change it, as by hydrolysing a silane's remaining ligands. So these numbers don't say whether a real film grows. No barrier in a layer has been checked against a measurement. Forty cases on layers were searched again, from another seed and with twice the effort. In r²SCAN+rVV10, 76 bound states moved by 0.06 eV on average (5% of the binding), and three were lower by 0.2 to 0.9 eV. 126 reactions' tops moved by 0.15 eV (13% of their mean distance from the gas's level): 12 were lower by 0.2 to 1.3 eV, and 14 higher by 0.2 to 1.0. So the fastest rate at 250 °C moved over a hundredfold on 17 of 75 faces. Both searches share their potentials and their rules for sites, and can miss the same path. These are calculated steps on ideal slabs, and no forecast of whether or where a film grows, even where the methods agree. A rule that we built on such steps called 22 of 50 published cases of selective deposition rightly (44%), where always saying “no selectivity” gets 25."], "members": [{"member": "bare W(110)", "note": "WOCl₄ → WOCl₄*, between the inhibitors. Its top is a constrained structure, and no saddle. Somewhere on its path inhibitors have moved across the face, with no barrier calculated for that.", "r²SCAN+rVV10": -1.42, "rev-vdW-DF2": -1.29, "optB88-vdW": -1.5}]}]}